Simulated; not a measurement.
{"material": "A monolayer of Ge₂SSe (Ge and S above, Ge and Se below), of SnS's type, with 180° walls", "series": ["180° walls in monolayers of SnS's type, with X and S above, X and Se below: the element X changes", "180° walls in monolayers of SnS's type, with Ge and X above, Ge and Se below: the element X changes", "180° walls in monolayers of SnS's type, with Ge and S above, Ge and X below: the element X changes"], "method": "Plane-wave PAW DFT in VASP, with static nuclei and no spin or spin–orbit coupling, for a free-standing layer. The layer's type of structure is assumed, and it may never have been made in that form. Stripes of the two polarities, with two uncharged walls along the first lattice vector, are relaxed in r²SCAN+rVV10, PBEsol and LDA, each on its own uniform layer's lattice, at 600 eV and 8×1 k-points in the wider cell. The starts aren't shaken, so a wall may be at a minimum or at the top of its barrier to motion, and no reconstruction was searched for. The FFT grids are set by hand, so that compared runs share them, and VASP warns wherever one is under its accurate size.", "definitions": "The layer has two puckered planes, in a rectangular cell of 4 atoms. Its polar shift is the metals' along x (armchair), against the chalcogens that they face across the layer. A wall's energy is half the stripes' over the uniform layer's in the same cell, per length, and is negative if stripes are preferred. It's a lone wall's only where the stripes reach nearly the whole uniform shift. Its width is twice the uniform shift over the steepest gradient between rows, and so can't be much under their spacing. This layer's rows alternate even with no walls, so for the width and the share each row's shift is scaled by its own uniform one. The share is then a mean over neighbouring rows.", "known_errors": ["These walls weren't checked against measurements. Their energy follows the depth of the polar well, which differs widely between the methods."], "walls that start on a row with an upper metal, in a period of 6 cells": {"energy_of_a_wall_meV_per_A": {"r²SCAN+rVV10": 217.98, "PBEsol": 43.85, "LDA": 40.58}, "share_of_the_uniform_shift_that_the_stripes_reach": {"r²SCAN+rVV10": 1.03, "PBEsol": 0.68, "LDA": 0.63}, "r²SCAN+rVV10": {"distance_between_walls_A": 10.9, "polar_shift_of_each_row_A": [0.0, 0.488, 0.764, 0.574, 0.764, 0.488, 0.0, -0.488, -0.764, -0.574, -0.764, -0.488], "polar_shifts_of_the_first_two_rows_with_no_walls_A": [0.708, 0.586]}}, "walls that start on a row with an upper metal, in a period of 10 cells": {"energy_of_a_wall_meV_per_A": {"r²SCAN+rVV10": 216.3, "PBEsol": 49.02, "LDA": 46.54}, "width_A": {"r²SCAN+rVV10": 4.6, "PBEsol": 8.8, "LDA": 8.8}, "share_of_the_uniform_shift_that_the_stripes_reach": {"r²SCAN+rVV10": 1.02, "PBEsol": 0.94, "LDA": 0.93}, "r²SCAN+rVV10": {"distance_between_walls_A": 18.2, "polar_shift_of_each_row_A": [0.0, 0.489, 0.777, 0.579, 0.698, 0.583, 0.698, 0.579, 0.777, 0.489, 0.0, -0.489, -0.777, -0.579, -0.698, -0.583, -0.698, -0.579, -0.777, -0.489], "polar_shifts_of_the_first_two_rows_with_no_walls_A": [0.708, 0.586]}}, "walls that start between two rows, in a period of 6 cells": {"it_ends": {"PBEsol": "on a row with a lower metal", "LDA": "on a row with a lower metal"}, "energy_of_a_wall_meV_per_A": {"r²SCAN+rVV10": 176.51, "PBEsol": 43.23, "LDA": 40.24}, "share_of_the_uniform_shift_that_the_stripes_reach": {"r²SCAN+rVV10": 0.99, "PBEsol": 0.68, "LDA": 0.64}, "r²SCAN+rVV10": {"distance_between_walls_A": 10.9, "polar_shift_of_each_row_A": [-0.494, 0.379, 0.622, 0.6, 0.721, 0.459, 0.494, -0.379, -0.622, -0.6, -0.721, -0.459], "polar_shifts_of_the_first_two_rows_with_no_walls_A": [0.708, 0.586]}}, "walls that start between two rows, in a period of 10 cells": {"it_ends": {"PBEsol": "on a row with a lower metal", "LDA": "on a row with a lower metal"}, "energy_of_a_wall_meV_per_A": {"r²SCAN+rVV10": 173.53, "PBEsol": 48.22, "LDA": 46.08}, "width_A": {"r²SCAN+rVV10": 3.2, "PBEsol": 6.1, "LDA": 6.5}, "share_of_the_uniform_shift_that_the_stripes_reach": {"r²SCAN+rVV10": 1.0, "PBEsol": 0.93, "LDA": 0.92}, "r²SCAN+rVV10": {"distance_between_walls_A": 18.2, "polar_shift_of_each_row_A": [-0.499, 0.373, 0.635, 0.608, 0.696, 0.579, 0.703, 0.573, 0.731, 0.469, 0.499, -0.373, -0.635, -0.608, -0.696, -0.579, -0.703, -0.573, -0.731, -0.469], "polar_shifts_of_the_first_two_rows_with_no_walls_A": [0.708, 0.586]}}, "walls that start on a row with a lower metal, in a period of 6 cells": {"energy_of_a_wall_meV_per_A": {"r²SCAN+rVV10": 193.74, "PBEsol": 43.23, "LDA": 40.23}, "share_of_the_uniform_shift_that_the_stripes_reach": {"r²SCAN+rVV10": 1.01, "PBEsol": 0.68, "LDA": 0.64}, "r²SCAN+rVV10": {"distance_between_walls_A": 10.9, "polar_shift_of_each_row_A": [-0.666, 0.0, 0.666, 0.607, 0.698, 0.607, 0.666, 0.0, -0.666, -0.607, -0.698, -0.607], "polar_shifts_of_the_first_two_rows_with_no_walls_A": [0.708, 0.586]}}, "walls that start on a row with a lower metal, in a period of 10 cells": {"energy_of_a_wall_meV_per_A": {"r²SCAN+rVV10": 191.53, "PBEsol": 48.22, "LDA": 46.08}, "width_A": {"r²SCAN+rVV10": 4.0, "PBEsol": 6.1, "LDA": 6.6}, "share_of_the_uniform_shift_that_the_stripes_reach": {"r²SCAN+rVV10": 1.01, "PBEsol": 0.94, "LDA": 0.92}, "r²SCAN+rVV10": {"distance_between_walls_A": 18.2, "polar_shift_of_each_row_A": [-0.674, 0.0, 0.674, 0.614, 0.703, 0.579, 0.704, 0.579, 0.703, 0.614, 0.674, 0.0, -0.674, -0.614, -0.703, -0.579, -0.704, -0.579, -0.703, -0.614], "polar_shifts_of_the_first_two_rows_with_no_walls_A": [0.708, 0.586]}}, "lower_wall_in_the_wider_stripes": {"r²SCAN+rVV10": "between two rows", "PBEsol": "on a row with a lower metal", "LDA": "on a row with a lower metal"}, "methods_agree_on_its_energy's_sign": "yes", "r²SCAN+rVV10_structure_of_the_wider_stripes_with_walls_between_two_rows": {"cell_A": [[4.6402, 0.0, 0.0], [0.0, 36.4686, 0.0], [0.0, 0.0, 17.0]], "fractional_positions": {"Ge": "0.8836 0.9957 0.5728; 0.6743 0.0547 0.4297; 0.2249 0.1015 0.5731; 0.7113 0.1516 0.4213; 0.2395 0.2009 0.5734; 0.7122 0.2507 0.4212; 0.2411 0.2990 0.5759; 0.7109 0.3496 0.4247; 0.2393 0.3974 0.5793; 0.6842 0.4494 0.4295; 0.2073 0.4957 0.5728; 0.4166 0.5547 0.4297; 0.8661 0.6015 0.5731; 0.3796 0.6516 0.4213; 0.8514 0.7009 0.5734; 0.3787 0.7507 0.4212; 0.8498 0.7990 0.5759; 0.3800 0.8496 0.4247; 0.8516 0.8974 0.5793; 0.4067 0.9494 0.4295", "S": "0.5939 0.0531 0.5655; 0.5802 0.1512 0.5574; 0.5875 0.2499 0.5581; 0.5874 0.3484 0.5617; 0.5830 0.4481 0.5663; 0.4970 0.5531 0.5655; 0.5107 0.6512 0.5574; 0.5034 0.7499 0.5581; 0.5035 0.8484 0.5617; 0.5079 0.9481 0.5663", "Se": "0.9912 0.9969 0.4292; 0.0881 0.1011 0.4289; 0.0895 0.2010 0.4297; 0.0896 0.3001 0.4323; 0.0817 0.3996 0.4370; 0.0997 0.4969 0.4292; 0.0028 0.6011 0.4289; 0.0014 0.7010 0.4297; 0.0014 0.8001 0.4323; 0.0092 0.8996 0.4370"}}, "run_times": ["r²SCAN+rVV10 relaxation in VASP, 3 runs (4 atoms): 312 to 686 s each on 16 vCPUs (AMD EPYC).", "r²SCAN+rVV10 relaxation in VASP, 17 runs (24 to 40 atoms): 547 to 21,140 s each on 32 vCPUs (AMD EPYC, Intel Xeon).", "PBEsol relaxation in VASP, 2 runs (4 atoms): 178 to 1,004 s each on 8 vCPUs (AMD EPYC).", "PBEsol relaxation in VASP (4 atoms): 395 s on 16 vCPUs (AMD EPYC).", "PBEsol relaxation in VASP, 14 runs (24 to 40 atoms): 507 to 5,183 s each on 32 vCPUs (AMD EPYC, Intel Xeon).", "LDA relaxation in VASP, 2 runs (4 atoms): 179 to 513 s each on 8 vCPUs (AMD EPYC).", "LDA relaxation in VASP (4 atoms): 469 s on 16 vCPUs (AMD EPYC).", "LDA relaxation in VASP, 15 runs (24 to 40 atoms): 451 to 3,528 s each on 32 vCPUs (AMD EPYC, Intel Xeon)."]}